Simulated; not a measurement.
{"material": "P6₃/mmc Hf(10-11) on P6₃/mmc InGaO₃(10-10)", "family": "metals on semiconductors and insulators", "design": {"substrate": "InGaO3", "film": "Hf", "fit": 1}, "method": "One abrupt interface between two stoichiometric slabs in vacuum, at 0 K, with the film strained to the substrate. Each crystal was relaxed beforehand in r²SCAN+rVV10 in VASP. The learned potential PET-MAD ranked its faces and endings, and with D3 chose the arrangement, and but for a ferromagnet set the film's thinning and inner displacements and each slab's far face, which DFT holds as they are. r²SCAN+rVV10 in our DFT code (PAW, 480 eV, dipole correction) relaxed up to 6 Å on each side of the interface, and the same atoms of each slab alone, for up to three pairs of endings. The values are those of the pair with the highest work of separation less what its two cuts cost in the potential. Band edges are those of the unstrained bulk crystals in HSE06, plus any spin–orbit shift from r²SCAN in VASP, lined up by the atoms' potentials in each slab's middle, and followed to the interface along any field there.", "check_against_measurements": {"summary": "The barriers were compared with published measurements on 249 pairs, whatever face was measured and with a pair's two barriers related by its measured gap, and were 0.45 eV off for electrons and 0.53 for holes (root mean square), with the largest misses on wide gaps. Their differences between two substrates under one metal beat predicting none, though for electrons only narrowly without the gaps of over 5 eV, but those between two metals on one substrate didn't: they were 0.44 eV off against 0.38, though 70% of those measured at 0.2 eV or more had the right sign. The works were compared with those of 62 pairs, mostly from liquid drops on ceramics or glass and then raised by 28% (the median by which the solid metals' calculated surface energies exceed their liquids' measured surface tensions), and were 0.76 J/m² too high on average, most of all on nitrides, SiC and diamond, and their differences were worse than predicting none (1.04 against 0.54 J/m²). The dipole is unchecked. Where two metals' barriers were calculated to differ by 0.65 eV or more, the measured difference was typically a third of that, so a ranking of metals is the calculation's, and may not hold in real contacts. The 25 electron barriers that were calculated at 0.6 eV or less, with 1.5 eV or more for holes, were 0.5 eV too low on average. About a fifth of the library was added after this comparison: most of its magnets, ordered alloys and semimetals, every crystal of over 24 atoms, and those with Pr, Nd or a noble gas. Eleven electron barriers with those metals, seven of them Cr's, were then 0.77 eV off, or 0.43 without Cr on BN, which was 2.2 eV too low. Three more were stopped unfinished.", "properties": {"electron barrier": {"bar": "missed, with an error in a change of substrate of 0.63 eV, against a bar of 0.40 and 1.31 for predicting no change", "least_change_taken_as_resolved": "0.65 eV"}, "hole barrier": {"bar": "missed, with an error in a change of substrate of 0.80 eV, against a bar of 0.40 and 1.71 for predicting no change", "least_change_taken_as_resolved": "0.8 eV"}}, "failed": {"a barrier's change between two metals on one substrate": "an error of 0.44 eV, against a bar of 0.40 and 0.38 for predicting no change", "work of separation": "an error in a change of 1.04 J/m², against a bar of 0.45 and 0.54 for predicting no change"}}, "warnings": ["Nothing tests whether the two crystals would react, or whether this interface could be grown. Other faces, endings or oxygen contents can give very different values."], "caution": "Some of these results are doubtful; see the notes after them.", "substrate": {"formula": "InGaO3", "space_group": "P6_3/mmc", "lattice_lengths_A": [3.322, 3.322, 12.027], "face": "(10-10)", "cells_in_the_ending": 1, "outer_planes_before_relaxing": "GaO₂, In₂O₂ at 1.0 Å, GaO₂ at 1.9 Å, GaO₂ at 2.9 Å", "hse06_gap_eV": 3.3, "spin_orbit_coupling_included": true, "bare_ionisation_energy_eV": 7.45, "bare_electron_affinity_eV": 4.15}, "film": {"formula": "Hf", "space_group": "P6_3/mmc", "lattice_lengths_A": [3.183, 3.183, 5.022], "face": "(10-11)", "cells_in_the_ending": 1, "outer_planes_before_relaxing": "Hf, Hf at 0.4 Å, Hf at 2.4 Å, Hf at 2.8 Å", "bare_work_function_eV": 3.81}, "fit": "2 cells of Hf(10-11) on 1 of InGaO₃(10-10), with [1-210] along [1-210], in 39.9 Å² and 90 atoms; the film is strained by +5.0% and +4.4% in the plane and −3.1% along its normal", "values": {"electron_barrier_eV": 0.03, "hole_barrier_eV": 3.27, "work_of_separation_J_per_m2": 4.57, "shortest_distance_across_A": 1.9, "interface_dipole_eV": -0.37}, "standard_errors": {"electron_barrier_eV": 0.2, "hole_barrier_eV": 0.2}, "definitions": {"electron_barrier_eV": "The substrate's conduction edge less the Fermi level.", "hole_barrier_eV": "The Fermi level less the substrate's valence edge.", "work_of_separation_J_per_m2": "The energy to part the interface into two relaxed slabs, with the film still strained.", "shortest_distance_across_A": "The shortest distance between an atom of the substrate and one of the film.", "interface_dipole_eV": "How far joining raises the film's levels against the substrate's, from where a common vacuum level puts them.", "standard_errors": "Rough allowances for tied endings, a field in a slab or charge in r²SCAN's bands. They aren't statistical, and leave out the method's own error."}, "search": ["the learned potential PET-MAD, with D3's dispersion, relaxed 32 placings, and has a work of separation of 4.69 J/m² for this one", "InGaO₃ ends, before relaxing and in one cell of its face, in GaO₂, In₂O₂ at 1.0 Å, GaO₂ at 1.9 Å, GaO₂ at 2.9 Å", "Hf ends, before relaxing and in one cell of its face, in Hf, Hf at 0.4 Å, Hf at 2.4 Å, Hf at 2.8 Å"], "other_endings": [], "bonding": "shortest distance across 1.90 Å (Hf–O, the film's atom first); contacts within 1.17 times their covalent radii and 0.7 Å of both atoms' shortest: Hf–O 25.0 per nm² at 1.90–2.42 Å, Hf–Ga 7.5 per nm² at 2.72 Å", "structure": {"cell_A": [[3.322, 0.0, 0.0], [0.0, 12.027, 0.0], [0.0, 0.0, 44.8]], "symbols": "Ga O O In In O O Ga O O Ga O O In In O O Ga O O Ga O O In In O O Ga O O Ga O O In In O O Ga O O Ga O O In In O O Ga O O Ga O O In In O O Ga O O Ga O O In In O O Ga O O Hf Hf Hf Hf Hf Hf Hf Hf Hf Hf Hf Hf Hf Hf Hf Hf Hf Hf Hf Hf", "substrate_atoms": 70, "positions_from_the_learned_potential_A": [[1.66, 3.0, 7.56], [1.66, 1.18, 7.21], [1.67, 4.82, 7.21], [0.0, 0.19, 8.25], [0.0, 5.81, 8.25], [3.32, 9.02, 8.34], [0.0, 3.01, 8.44], [1.66, 9.02, 9.1], [1.66, 11.14, 9.08], [1.66, 6.9, 9.08], [0.0, 3.01, 10.33], [0.0, 1.07, 10.25], [0.0, 4.95, 10.25], [1.66, 11.98, 11.12], [1.66, 6.06, 11.12], [1.66, 9.02, 11.07], [1.66, 3.01, 11.19], [3.32, 9.02, 12.05], [0.0, 10.97, 12.09], [0.0, 7.07, 12.08], [1.66, 3.01, 13.05], [1.66, 1.05, 13.05], [1.66, 4.96, 13.05], [0.0, 0.0, 14.01], [0.0, 6.01, 14.01], [0.0, 9.02, 14.01], [0.0, 3.01, 14.01], [1.66, 9.02, 14.97], [1.66, 10.98, 14.97], [1.66, 7.07, 14.97], [0.0, 3.01, 15.93], [0.0, 1.05, 15.93], [0.0, 4.96, 15.93], [1.66, 0.0, 16.89], [1.66, 6.01, 16.89], [1.66, 9.02, 16.89], [1.66, 3.01, 16.89], [3.32, 9.02, 17.85], [3.32, 10.98, 17.85], [3.32, 7.07, 17.85], [1.66, 3.01, 18.81], [1.66, 1.05, 18.81], [1.66, 4.96, 18.81], [0.0, 0.0, 19.76], [0.0, 6.01, 19.76], [0.0, 9.02, 19.76], [0.0, 3.01, 19.76], [1.66, 9.02, 20.72], [1.66, 10.98, 20.72], [1.66, 7.07, 20.72], [3.32, 3.03, 21.67], [3.32, 1.07, 21.67], [3.32, 4.98, 21.72], [1.66, 0.04, 22.59], [1.66, 6.06, 22.63], [1.66, 8.97, 22.64], [1.66, 2.96, 22.67], [0.0, 9.01, 23.58], [3.32, 11.02, 23.55], [3.32, 7.01, 23.74], [1.66, 2.96, 24.58], [1.66, 1.05, 24.59], [1.66, 4.89, 24.5], [3.32, 11.96, 25.47], [0.0, 5.76, 25.55], [0.02, 9.19, 25.39], [0.0, 3.04, 25.69], [1.67, 11.0, 27.51], [1.67, 2.12, 28.14], [1.67, 7.67, 26.98], [0.01, 6.22, 37.59], [0.01, 2.85, 37.15], [1.67, 4.9, 35.43], [1.67, 1.57, 34.9], [0.01, 3.46, 33.02], [1.67, 6.21, 32.57], [1.67, 2.31, 30.57], [0.01, 4.88, 30.45], [1.67, 6.18, 28.33], [0.0, 3.51, 27.74], [1.67, 0.21, 37.59], [1.67, 8.87, 37.15], [0.01, 10.92, 35.43], [0.01, 7.58, 34.9], [1.67, 9.47, 33.02], [0.01, 0.19, 32.57], [3.32, 7.95, 30.63], [1.66, 10.65, 30.25], [0.0, 0.7, 28.66], [0.02, 8.85, 27.24]], "relaxed_positions_A": [[1.66, 3.0, 7.56], [1.66, 1.18, 7.21], [1.67, 4.82, 7.21], [0.0, 0.19, 8.25], [0.0, 5.81, 8.25], [3.32, 9.02, 8.34], [0.0, 3.01, 8.44], [1.66, 9.02, 9.1], [1.66, 11.14, 9.08], [1.66, 6.9, 9.08], [0.0, 3.01, 10.33], [0.0, 1.07, 10.25], [0.0, 4.95, 10.25], [1.66, 11.98, 11.12], [1.66, 6.06, 11.12], [1.66, 9.02, 11.07], [1.66, 3.01, 11.19], [3.32, 9.02, 12.05], [0.0, 10.97, 12.09], [0.0, 7.07, 12.08], [1.66, 3.01, 13.05], [1.66, 1.05, 13.05], [1.66, 4.96, 13.05], [0.0, 0.0, 14.01], [0.0, 6.01, 14.01], [0.0, 9.02, 14.01], [0.0, 3.01, 14.01], [1.66, 9.02, 14.97], [1.66, 10.98, 14.97], [1.66, 7.07, 14.97], [0.0, 3.01, 15.93], [0.0, 1.05, 15.93], [0.0, 4.96, 15.93], [1.66, 0.0, 16.89], [1.66, 6.01, 16.89], [1.66, 9.02, 16.89], [1.66, 3.01, 16.89], [3.32, 9.02, 17.85], [3.32, 10.98, 17.85], [3.32, 7.07, 17.85], [1.66, 3.01, 18.81], [1.66, 1.05, 18.81], [1.66, 4.96, 18.81], [0.0, 0.0, 19.76], [0.0, 6.01, 19.76], [0.0, 9.02, 19.76], [0.0, 3.01, 19.76], [1.66, 9.02, 20.72], [1.66, 10.98, 20.72], [1.66, 7.07, 20.72], [3.32, 3.03, 21.68], [3.32, 1.07, 21.65], [3.32, 4.98, 21.7], [1.66, 0.05, 22.6], [1.66, 6.07, 22.65], [1.66, 8.94, 22.63], [1.66, 2.94, 22.65], [0.0, 9.01, 23.6], [3.32, 11.01, 23.52], [3.32, 7.01, 23.75], [1.66, 2.94, 24.59], [1.66, 1.03, 24.58], [1.66, 4.87, 24.45], [3.32, 11.92, 25.49], [0.0, 5.71, 25.56], [0.01, 9.24, 25.4], [0.0, 3.02, 25.67], [1.67, 11.03, 27.55], [1.66, 2.21, 28.19], [1.67, 7.69, 26.93], [0.01, 6.3, 37.62], [0.01, 2.92, 37.17], [1.67, 4.98, 35.46], [1.66, 1.64, 34.93], [0.01, 3.53, 33.04], [1.66, 6.28, 32.6], [1.67, 2.41, 30.6], [0.01, 4.97, 30.47], [1.67, 6.21, 28.31], [0.0, 3.59, 27.72], [1.67, 0.28, 37.62], [1.67, 8.94, 37.17], [0.01, 10.99, 35.46], [0.0, 7.65, 34.93], [1.67, 9.55, 33.04], [0.0, 0.27, 32.6], [3.32, 8.02, 30.67], [1.66, 10.69, 30.25], [0.0, 0.81, 28.72], [0.01, 8.84, 27.25]], "largest_force_eV_per_A": 0.047}, "notes_on_the_results": {"known_limit": "The crystals have begun to react or mix, which the values include, where atoms have lost at least half of their shortest bonds to their own crystal and are bonded to the other: 1 O of InGaO₃ (from Ga to Hf), 1 Ga of InGaO₃ (from O to Hf) and 2 O of InGaO₃ (from In to Hf). Against measurements of liquid metals on crystals with a gap, this method's works of separation did worse than predicting no change. They are those of ideal, clean faces, and can be many times the measured ones, above all on diamond, SiC and nitrides.", "warnings": ["The Fermi level has reached r²SCAN's own conduction band, whose carriers hold it back, so the barriers are less sure. The edges are read just behind the relaxed atoms.", "The interface has rearranged, moving an atom of O in InGaO₃ by 3.7 Å and an atom of Hf in Hf by 1.7 Å. The work includes that, and another search could end elsewhere."]}, "run_times": ["structure search with the learned potential PET-MAD and D3 (90 atoms): 261 s on 16 vCPUs (AMD EPYC).", "r²SCAN+rVV10 potentials and edges of a bulk crystal in our DFT code (10 atoms): 6 s on 16 vCPUs (AMD EPYC).", "HSE06 band edges of a bulk crystal in our DFT code (10 atoms): 8 s on 16 vCPUs (AMD EPYC).", "r²SCAN+rVV10 relaxation of a slab in our DFT code, 3 runs (20 to 90 atoms): 31 to 416 s each on 16 vCPUs (AMD EPYC, Intel Xeon).", "r²SCAN+rVV10 single point of a slab in our DFT code, 3 runs (20 to 90 atoms): 59 to 300 s each on 16 vCPUs (AMD EPYC, Intel Xeon)."]}